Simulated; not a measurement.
{"formula": "CaCu2Sn", "space_group": "P6_3/mmc", "property": "orbital make-up of the electronic states", "method": {"name": "r²SCAN, with Löwdin's projections of the states", "program": "our DFT code", "known_error": "In our tests on 61 crystals, our DFT code and VASP agreed within 0.05 eV on a centre and 1 point on a share nine times in ten, but another choice of orbitals often changes a share by 10 to 60% of itself, and typically moves a centre by 0.1 eV, or by 0.3 for an early metal's d and 0.7 for a metal's p."}, "notes": ["Our DFT code projects the states on free atoms' orbitals, made orthogonal by Löwdin's method, and our own script averages over energy, so counts and shares are approximate.", "A shell's centre is the mean energy of the middle 80% of its filled states, over all its element's atoms, and its marks are the means around their 10% and 90% points. Its count includes its share of the bonds, so a formally empty shell has one too.", "Energies are from the Fermi level, and states are counted down to −12 eV, or −17 for Sn 5s and Sn 5p. A shell may have gaps between its marks, so its centre is a mean and needn't be a level. Weight in a distant band can pull a mark far out, and the centre too.", "Densities of states are of both spins, and are converged to about 5%, except beside narrow peaks and in dips. Those at the Fermi level are averaged over about 0.1 eV, so beside a steep edge they take in its tail.", "The rest of the states lies in shells that aren't named, such as most elements' outer s, or in no orbital, as between the atoms. Most metals' empty p shells aren't projected on, so their neighbours' counts and shares take in part of that weight.", "The empty d shell of Ca is projected on for the shares, and not for the counts.", "The d shell of Ca is wide enough to take in part of the neighbours' states, so its weight at the Fermi level can be too high.", "These states are calculated without spin–orbit coupling, which would split Sn 5p."], "values": {"filled_shells": {"Cu 3d": {"electrons_per_atom": 9.8, "centre_eV": -3.3, "lower_mark_eV": -4.1, "upper_mark_eV": -2.6}, "Sn 5s": {"electrons_per_atom": 1.5, "centre_eV": -8.07, "lower_mark_eV": -9.5, "upper_mark_eV": -3.0}, "Sn 5p": {"electrons_per_atom": 3.9, "centre_eV": -2.93, "lower_mark_eV": -5.6, "upper_mark_eV": -0.6}}, "states_at_the_fermi_level_per_eV_per_atom": 0.35, "mean_states_per_eV_per_atom_in_ranges_from_the_fermi_level": {"−1.5 to 0 eV": 0.41, "−0.3 to 0 eV": 0.35, "0 to 0.3 eV": 0.35, "0 to 1.5 eV": 0.32}, "shares_at_the_fermi_level_percent": {"Sn 5p": 30, "Ca 3d": 28, "Cu 3d": 12, "Sn 5s": 2, "the rest": 28}, "states_at_the_fermi_level_per_eV_per_atom_of_its_element": {"Ca 3d": 0.39, "Cu 3d": 0.084, "Sn 5s": 0.025, "Sn 5p": 0.42}}, "structure": {"cell": {"a": 4.389, "c": 9.884}, "sites": [["Ca", "2c", "1/3", "2/3", 0.25], ["Cu", "4f", "1/3", "2/3", 0.5528], ["Sn", "2a", 0, 0, 0]], "relaxed_in": "r²SCAN", "starting_structure": "a guess, made by putting other elements into a known structure and scaling its cell"}, "ground_state": {"method": "r²SCAN", "program": "our DFT code", "energy_above_hull_meV_per_atom": 112, "magnetic_order": "none"}, "notes_on_the_results": {"notes": ["Within 1.5 eV of the Fermi level the density of states, per eV and atom and averaged over about 0.1 eV, is highest (0.55) at −1.45 eV. Within 1.5 eV of the Fermi level it is lowest (0.18) at +1.25 eV."]}, "run_times": {"this_property": ["Our DFT code, r²SCAN single point with density of states, 2 runs (8 atoms, 324 k-points, 2,023-point k-mesh for the density of states): 30 to 31 s each on 4 vCPUs (AMD EPYC).", "Of these, the runs added for the analysis of the shells (methods run: r²SCAN) used 2.0 vCPU-minutes.", "Of these, the runs added for the analysis of the Fermi level (methods run: r²SCAN) used 2.1 vCPU-minutes.", "A calculation may also rest on runs that weren't added for it."]}}